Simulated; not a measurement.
{"material": "P4/nmm BiOCl(001) on R-3m RbHoS₂(10-11)", "family": "junctions of semiconductors and insulators", "design": {"substrate": "RbHoS2", "film": "BiOCl", "fit": 1}, "method": "One abrupt interface between two stoichiometric slabs in vacuum, at 0 K, with the film strained to the substrate. Indices are on the axes of each space group's standard setting. Each crystal was relaxed beforehand in r²SCAN+rVV10 in VASP. The learned potential PET-MAD ranked its faces and endings, and with D3 chose the arrangement, and but for magnetic metals and some other magnets set the film's thinning and inner displacements and each slab's far face, which DFT holds as they are. r²SCAN+rVV10 in our DFT code (PAW, 480 eV, dipole correction) relaxed up to 6 Å on each side of the interface, and the same atoms of each slab alone, for up to three pairs of endings. The values are those of the pair with the highest work of separation less the cost of its two cuts, which is the potential's less what the bare slabs gain in DFT. Band edges are those of the unstrained bulk crystals in HSE06, plus any spin–orbit shift, lined up by the atoms' potentials in each slab's middle, and followed to the interface along any field there. The spin–orbit shifts of BiOCl are HSE06's own, on that build. They're how far the whole zone's edges move, against the mean potential, when the coupling is turned on. The spin–orbit shifts of RbHoS₂ are from r²SCAN in VASP.", "check_against_measurements": {"summary": "The valence offsets were compared with published measurements on 103 pairs, whatever face was measured, and the conduction offsets on 40, many of them derived from measured gaps. They were 0.91 and 0.93 eV off (root mean square). Half of the valence offsets were within 0.38 eV, but 19 missed by over 1 eV, and the worst by 3.9 eV. Sorted afterwards, those with a face that is said to be made neutral by a partly filled plane, or with a warning of a field, did no better than predicting no change, and those with a gap of over 6 eV were about 1.2 eV off. The work and the dipole are unchecked. About a fifth of the library was added after this comparison: most of its magnets, ordered alloys and semimetals, every crystal of over 24 atoms, and those with Pr, Nd or a noble gas.", "properties": {"valence offset": {"bar": "missed, with a mean error in a change of 0.92 eV, against a bar of 0.35 and 1.76 for predicting no change", "least_change_taken_as_resolved": "0.95 eV"}, "conduction offset": {"bar": "missed, with a mean error in a change of 0.70 eV, against a bar of 0.35 and 1.42 for predicting no change", "least_change_taken_as_resolved": "0.95 eV"}}}, "known_limit": "Where our DFT code holds a lanthanide's 4f shell in the core, it uses pslibrary's PAW files with an added f projector. That projector was set by agreement with VASP, so a repeat in VASP isn't wholly independent. Our DFT code often warns that a k-mesh, which is shifted off Γ, lacks the crystal's symmetry. For 107 bulk crystals with that warning, the HSE06 gaps were within 0.1 eV of VASP's. Its effect on the slabs is untested.", "warnings": ["The 4f electrons of Ho are held in the core, as for a trivalent atom, by pslibrary's PAW files with an added f projector that was set by agreement with VASP.", "Nothing tests how far the two crystals would react in time, or whether this interface could be grown. Other faces, endings or oxygen contents can give very different values."], "caution": "Some of these results are doubtful; see the notes after them.", "substrate": {"formula": "RbHoS2", "space_group": "R-3m", "lattice_lengths_A": [4.022, 4.022, 22.815], "face": "(10-11)", "cells_in_the_ending": 2, "outer_planes_before_relaxing": "Rb, S₂ at 0.8 Å, Ho₂ at 1.7 Å, S₂ at 2.6 Å", "on_the_relaxed_bare_face": "each element's outermost atom lies at a depth of 0.0 Å for Rb, 1.0 Å for S and 2.1 Å for Ho", "hse06_gap_eV": 3.16, "r2scan_rvv10_gap_without_spin_orbit_coupling_eV": 2.62, "spin_orbit_coupling_included": true, "bare_ionisation_energy_eV": 4.76, "bare_electron_affinity_eV": 1.6}, "film": {"formula": "BiOCl", "space_group": "P4/nmm", "lattice_lengths_A": [3.893, 3.893, 7.352], "face": "(001)", "cells_in_the_ending": 1, "outer_planes_before_relaxing": "Cl, Bi at 1.3 Å, O₂ at 2.6 Å", "on_the_relaxed_bare_face": "each element's outermost atom lies at a depth of 0.0 Å for Cl, 1.4 Å for Bi and 2.6 Å for O", "note": "The lattice lengths are the unstrained crystal's, and the bare levels the strained film's.", "hse06_gap_eV": 3.24, "r2scan_rvv10_gap_without_spin_orbit_coupling_eV": 3.0, "spin_orbit_coupling_included": true, "bare_ionisation_energy_eV": 8.25, "bare_electron_affinity_eV": 5.0}, "fit": "8 cells of BiOCl(001) on 4 of RbHoS₂(10-11), with [010] along [01-1-1], in 123.8 Å² and 240 atoms; the film is strained by +2.2% and −0.1% in the plane and −1.2% along its normal", "values": {"valence_offset_eV": -2.86, "conduction_offset_eV": -2.78, "work_of_separation_J_per_m2": 0.18, "shortest_distance_across_A": 3.09, "interface_dipole_eV": 0.63, "alignment": "staggered (type II), with the lower conduction edge in BiOCl and the higher valence edge in RbHoS₂"}, "standard_errors": {}, "definitions": {"valence_offset_eV": "The film's valence edge less the substrate's.", "conduction_offset_eV": "The film's conduction edge less the substrate's.", "work_of_separation_J_per_m2": "The energy to part the interface into two relaxed slabs, with the film still strained.", "shortest_distance_across_A": "The shortest distance between an atom of the substrate and one of the film.", "interface_dipole_eV": "How far joining raises the film's levels against the substrate's, from where a common vacuum level puts them."}, "search": ["the learned potential PET-MAD, with D3's dispersion, relaxed 32 placings, and has a work of separation of 0.32 J/m² for this one", "RbHoS₂(10-11) is made neutral by a partly filled outer plane, and ends, before relaxing and in 2 cells of its face, in Rb, S₂ at 0.8 Å, Ho₂ at 1.7 Å, S₂ at 2.6 Å", "BiOCl ends, before relaxing and in one cell of its face, in Cl, Bi at 1.3 Å, O₂ at 2.6 Å", "the potential has no spin, and was given Y in place of Ho"], "other_endings": [], "bonding": "shortest distance across 3.09 Å (Cl–Rb, the film's atom first); contacts within 1.17 times their covalent radii and 0.7 Å of both atoms' shortest: Cl–Rb 3.2 per nm² at 3.09–3.47 Å, Bi–Rb 0.8 per nm² at 3.88 Å", "structure": {"cell_A": [[-2.011, 7.693, 0.0], [-14.079, -7.693, 0.0], [0.0, 0.0, 57.6]], "symbols": "Rb S S Ho Ho S S Rb Rb S S Ho Ho S S Rb Rb S S Ho Ho S S Rb Rb S S Ho Ho S S Rb Rb S S Ho Ho S S Rb Rb S S Ho Ho S S Rb Rb S S Ho Ho S S Rb Rb S S Ho Ho S S Rb Rb S S Ho Ho S S Rb Rb S S Ho Ho S S Rb Rb S S Ho Ho S S Rb Rb S S Ho Ho S S Rb Cl Bi O O Bi Cl Cl Bi O O Bi Cl Cl Bi O O Bi Cl Cl Bi O O Bi Cl Cl Bi O O Bi Cl Cl Bi O O Bi Cl Cl Bi O O Bi Cl Cl Bi O O Bi Cl Cl Bi O O Bi Cl Cl Bi O O Bi Cl Cl Bi O O Bi Cl Cl Bi O O Bi Cl Cl Bi O O Bi Cl Cl Bi O O Bi Cl Cl Bi O O Bi Cl Cl Bi O O Bi Cl Cl Bi O O Bi Cl Cl Bi O O Bi Cl Cl Bi O O Bi Cl Cl Bi O O Bi Cl Cl Bi O O Bi Cl Cl Bi O O Bi Cl Cl Bi O O Bi Cl Cl Bi O O Bi Cl", "substrate_atoms": 96, "positions_from_the_learned_potential_A": [[-6.06, 4.8, 7.24], [-2.04, -0.65, 8.27], [-6.0, -0.59, 8.23], [-8.06, 0.69, 9.34], [-4.01, 0.75, 9.38], [-6.05, 2.54, 10.05], [-1.99, 2.48, 10.12], [-3.97, 4.96, 10.81], [-6.08, -2.71, 10.78], [-2.0, 7.47, 11.82], [-4.03, -0.22, 11.83], [-6.04, 1.5, 12.67], [-2.01, 1.48, 12.68], [-4.02, 3.1, 13.62], [-8.04, 3.1, 13.62], [-2.01, 5.59, 14.41], [-4.02, -2.1, 14.41], [-6.03, 0.38, 15.21], [-2.01, 0.38, 15.21], [-4.02, 2.01, 16.13], [-8.04, 2.01, 16.13], [-2.01, 3.63, 17.06], [-6.03, 3.63, 17.06], [-6.03, -1.58, 17.86], [-4.02, 6.12, 17.86], [-4.02, 0.91, 18.65], [-8.04, 0.91, 18.65], [-2.01, 2.53, 19.58], [-6.03, 2.53, 19.58], [-8.04, 4.16, 20.5], [-4.02, 4.16, 20.5], [-4.02, -1.05, 21.3], [-2.01, 6.64, 21.3], [-2.01, 1.43, 22.09], [-6.03, 1.43, 22.09], [-8.04, 3.06, 23.07], [-4.03, 3.05, 23.07], [-6.03, 4.76, 23.89], [-2.02, 4.76, 23.87], [-1.96, -0.45, 24.88], [-6.08, -0.43, 24.94], [-8.05, 2.05, 25.59], [-4.0, 2.03, 25.6], [-6.05, 3.8, 26.4], [-1.99, 3.87, 26.39], [-4.04, 5.16, 27.4], [-6.01, -2.49, 27.42], [-3.73, 0.01, 28.2], [-12.09, -2.89, 7.24], [-10.09, -0.65, 8.27], [-14.05, -0.59, 8.23], [-14.09, -7.01, 9.34], [-12.06, 0.75, 9.38], [-12.08, -5.16, 10.05], [-10.04, 2.48, 10.12], [-10.01, -2.73, 10.81], [-14.13, -2.71, 10.78], [-8.03, -0.22, 11.82], [-12.08, -0.22, 11.83], [-12.07, -6.19, 12.67], [-10.05, 1.48, 12.68], [-10.06, -4.59, 13.62], [-14.08, -4.59, 13.62], [-8.04, -2.1, 14.41], [-12.07, -2.1, 14.41], [-14.08, 0.38, 15.21], [-10.06, 0.38, 15.21], [-12.07, 2.01, 16.13], [-14.08, -5.69, 16.13], [-8.04, -4.06, 17.06], [-12.07, -4.06, 17.06], [-14.08, -1.58, 17.86], [-10.06, -1.58, 17.86], [-12.07, 0.91, 18.65], [-14.08, -6.78, 18.65], [-10.06, 2.53, 19.58], [-12.07, -5.16, 19.58], [-14.08, -3.54, 20.5], [-10.06, -3.54, 20.5], [-12.07, -1.05, 21.3], [-8.04, -1.05, 21.3], [-10.06, 1.43, 22.09], [-12.07, -6.26, 22.09], [-14.08, -4.63, 23.07], [-10.05, -4.65, 23.09], [-12.06, -2.95, 23.89], [-8.05, -2.95, 23.91], [-10.0, -0.46, 24.95], [-14.12, -0.42, 24.91], [-14.12, -5.64, 25.59], [-12.04, 1.99, 25.63], [-12.09, -3.93, 26.38], [-8.01, -3.87, 26.43], [-10.08, -2.61, 27.42], [-14.05, -2.46, 27.36], [-11.88, -0.18, 28.43], [-4.83, 5.61, 50.36], [-1.44, 0.32, 49.0], [-2.95, 6.09, 47.77], [-3.32, -0.16, 47.75], [-4.83, 5.62, 46.53], [-1.43, 0.32, 45.21], [-4.82, 5.61, 43.06], [-1.43, 0.32, 41.74], [-2.94, 6.09, 40.51], [-3.32, -0.16, 40.49], [-4.82, 5.61, 39.26], [-1.43, 0.32, 37.94], [-4.82, 5.61, 35.79], [-1.43, 0.32, 34.51], [-2.94, 6.08, 33.26], [-3.31, -0.18, 33.25], [-4.82, 5.59, 32.05], [-1.47, 0.34, 30.59], [-3.83, 1.77, 50.36], [-2.44, 4.17, 49.0], [-1.94, 2.25, 47.77], [-4.33, 3.69, 47.75], [-3.82, 1.77, 46.53], [-2.43, 4.17, 45.21], [-3.82, 1.76, 43.06], [-2.43, 4.17, 41.74], [-1.93, 2.24, 40.51], [-4.32, 3.69, 40.49], [-3.82, 1.76, 39.26], [-2.43, 4.17, 37.94], [-3.82, 1.76, 35.79], [-2.43, 4.18, 34.54], [-1.94, 2.25, 33.3], [-4.33, 3.7, 33.27], [-3.83, 1.8, 32.08], [-2.39, 4.08, 30.65], [-6.59, -3.04, 50.36], [-5.21, -0.64, 49.0], [-4.71, -2.56, 47.77], [-7.09, -1.12, 47.75], [-6.59, -3.04, 46.53], [-5.2, -0.64, 45.21], [-6.58, -3.04, 43.06], [-5.2, -0.64, 41.74], [-4.7, -2.56, 40.51], [-7.09, -1.12, 40.49], [-6.58, -3.04, 39.26], [-5.2, -0.64, 37.94], [-6.58, -3.04, 35.79], [-5.2, -0.64, 34.5], [-6.71, 5.12, 33.25], [-7.09, -1.13, 33.26], [-6.61, -3.04, 32.03], [-5.27, -0.63, 30.75], [-7.6, 0.81, 50.36], [-6.22, 3.21, 49.0], [-5.71, 1.29, 47.77], [-8.1, 2.73, 47.75], [-7.6, 0.81, 46.53], [-6.2, 3.21, 45.21], [-7.59, 0.8, 43.06], [-6.21, 3.21, 41.74], [-5.7, 1.28, 40.51], [-8.09, 2.73, 40.49], [-7.59, 0.8, 39.26], [-6.2, 3.21, 37.94], [-7.59, 0.8, 35.79], [-6.24, 3.21, 34.52], [-5.72, 1.3, 33.3], [-8.11, 2.74, 33.25], [-7.6, 0.81, 32.05], [-6.17, 3.11, 30.59], [-10.36, -4.0, 50.36], [-8.98, -1.6, 49.0], [-8.48, -3.52, 47.77], [-10.86, -2.08, 47.75], [-10.36, -4.0, 46.53], [-8.97, -1.6, 45.21], [-10.36, -4.01, 43.06], [-8.97, -1.6, 41.74], [-8.47, -3.52, 40.51], [-10.86, -2.08, 40.49], [-10.35, -4.0, 39.26], [-8.97, -1.6, 37.94], [-10.36, -4.01, 35.79], [-8.95, -1.6, 34.54], [-8.47, -3.52, 33.27], [-10.85, -2.08, 33.29], [-10.37, -3.98, 32.03], [-8.98, -1.54, 30.7], [-11.37, -0.16, 50.36], [-9.99, 2.25, 49.0], [-9.48, 0.32, 47.77], [-11.87, 1.77, 47.75], [-11.37, -0.15, 46.53], [-9.98, 2.24, 45.21], [-11.36, -0.16, 43.06], [-9.98, 2.25, 41.74], [-9.47, 0.32, 40.51], [-11.86, 1.76, 40.49], [-11.36, -0.16, 39.26], [-9.98, 2.24, 37.94], [-11.36, -0.16, 35.79], [-9.99, 2.27, 34.53], [-9.48, 0.33, 33.31], [-11.87, 1.78, 33.26], [-11.33, -0.16, 32.13], [-10.02, 2.19, 30.54], [-14.13, -4.96, 50.36], [-12.75, -2.56, 49.0], [-12.25, -4.48, 47.77], [-14.63, -3.04, 47.75], [-14.13, -4.96, 46.53], [-12.74, -2.56, 45.21], [-14.13, -4.97, 43.06], [-12.74, -2.56, 41.74], [-12.24, -4.49, 40.51], [-14.63, -3.04, 40.49], [-14.12, -4.97, 39.26], [-12.74, -2.56, 37.94], [-14.13, -4.97, 35.79], [-12.75, -2.57, 34.53], [-12.24, -4.48, 33.27], [-14.64, -3.04, 33.26], [-14.15, -4.95, 32.04], [-12.7, -2.56, 30.7], [-15.14, -1.12, 50.36], [-11.75, -6.41, 49.0], [-13.25, -0.64, 47.77], [-13.63, -6.89, 47.75], [-15.14, -1.11, 46.53], [-11.74, -6.41, 45.21], [-15.13, -1.12, 43.06], [-11.74, -6.41, 41.74], [-13.24, -0.64, 40.51], [-13.62, -6.89, 40.49], [-15.13, -1.12, 39.26], [-11.74, -6.41, 37.94], [-15.13, -1.12, 35.79], [-11.76, -6.4, 34.51], [-13.26, -0.64, 33.29], [-13.63, -6.9, 33.23], [-15.12, -1.14, 32.04], [-11.77, -6.35, 30.57]], "relaxed_positions_A": [[-6.06, 4.8, 7.24], [-2.04, -0.65, 8.27], [-6.0, -0.59, 8.23], [-8.06, 0.69, 9.34], [-4.01, 0.75, 9.38], [-6.05, 2.54, 10.05], [-1.99, 2.48, 10.12], [-3.97, 4.96, 10.81], [-6.08, -2.71, 10.78], [-2.0, 7.47, 11.82], [-4.03, -0.22, 11.83], [-6.04, 1.5, 12.67], [-2.01, 1.48, 12.68], [-4.02, 3.1, 13.62], [-8.04, 3.1, 13.62], [-2.01, 5.59, 14.41], [-4.02, -2.1, 14.41], [-6.03, 0.38, 15.21], [-2.01, 0.38, 15.21], [-4.02, 2.01, 16.13], [-8.04, 2.01, 16.13], [-2.01, 3.63, 17.06], [-6.03, 3.63, 17.06], [-6.03, -1.58, 17.86], [-4.02, 6.12, 17.86], [-4.02, 0.91, 18.65], [-8.04, 0.91, 18.65], [-2.01, 2.53, 19.58], [-6.03, 2.53, 19.58], [-8.04, 4.16, 20.5], [-4.02, 4.16, 20.5], [-4.02, -1.05, 21.3], [-2.01, 6.64, 21.3], [-2.01, 1.43, 22.09], [-6.03, 1.43, 22.09], [-8.05, 3.04, 23.02], [-4.03, 3.04, 23.01], [-6.03, 4.74, 23.88], [-2.02, 4.73, 23.86], [-1.95, -0.47, 24.86], [-6.1, -0.45, 24.9], [-8.06, 2.04, 25.56], [-4.01, 2.01, 25.56], [-6.06, 3.76, 26.32], [-1.99, 3.82, 26.31], [-4.04, 5.06, 27.44], [-6.01, -2.57, 27.45], [-3.79, -0.11, 28.07], [-12.09, -2.89, 7.24], [-10.09, -0.65, 8.27], [-14.05, -0.59, 8.23], [-14.09, -7.01, 9.34], [-12.06, 0.75, 9.38], [-12.08, -5.16, 10.05], [-10.04, 2.48, 10.12], [-10.01, -2.73, 10.81], [-14.13, -2.71, 10.78], [-8.03, -0.22, 11.82], [-12.08, -0.22, 11.83], [-12.07, -6.19, 12.67], [-10.05, 1.48, 12.68], [-10.06, -4.59, 13.62], [-14.08, -4.59, 13.62], [-8.04, -2.1, 14.41], [-12.07, -2.1, 14.41], [-14.08, 0.38, 15.21], [-10.06, 0.38, 15.21], [-12.07, 2.01, 16.13], [-14.08, -5.69, 16.13], [-8.04, -4.06, 17.06], [-12.07, -4.06, 17.06], [-14.08, -1.58, 17.86], [-10.06, -1.58, 17.86], [-12.07, 0.91, 18.65], [-14.08, -6.78, 18.65], [-10.06, 2.53, 19.58], [-12.07, -5.16, 19.58], [-14.08, -3.54, 20.5], [-10.06, -3.54, 20.5], [-12.07, -1.05, 21.3], [-8.04, -1.05, 21.3], [-10.06, 1.43, 22.09], [-12.07, -6.26, 22.09], [-14.08, -4.65, 23.01], [-10.05, -4.66, 23.02], [-12.06, -2.96, 23.87], [-8.05, -2.97, 23.89], [-10.0, -0.48, 24.91], [-14.13, -0.45, 24.87], [-14.11, -5.66, 25.56], [-12.05, 1.98, 25.58], [-12.09, -3.95, 26.3], [-8.02, -3.9, 26.35], [-10.09, -2.68, 27.46], [-14.06, -2.54, 27.36], [-11.97, -0.2, 28.25], [-4.83, 5.62, 50.36], [-1.44, 0.33, 49.0], [-2.95, 6.1, 47.78], [-3.32, -0.15, 47.76], [-4.83, 5.62, 46.53], [-1.43, 0.33, 45.21], [-4.82, 5.62, 43.07], [-1.43, 0.33, 41.75], [-2.94, 6.1, 40.52], [-3.32, -0.15, 40.5], [-4.82, 5.62, 39.26], [-1.43, 0.33, 37.95], [-4.82, 5.62, 35.8], [-1.43, 0.32, 34.48], [-2.93, 6.09, 33.24], [-3.3, -0.17, 33.23], [-4.81, 5.59, 32.01], [-1.48, 0.36, 30.62], [-3.83, 1.78, 50.36], [-2.44, 4.18, 49.0], [-1.94, 2.26, 47.78], [-4.33, 3.7, 47.76], [-3.82, 1.78, 46.53], [-2.43, 4.18, 45.21], [-3.82, 1.77, 43.07], [-2.43, 4.18, 41.75], [-1.93, 2.25, 40.52], [-4.32, 3.69, 40.5], [-3.82, 1.77, 39.26], [-2.43, 4.18, 37.95], [-3.82, 1.77, 35.8], [-2.43, 4.18, 34.5], [-1.93, 2.25, 33.28], [-4.32, 3.7, 33.25], [-3.83, 1.8, 32.04], [-2.4, 4.11, 30.69], [-6.59, -3.03, 50.36], [-5.21, -0.63, 49.0], [-4.71, -2.55, 47.78], [-7.09, -1.11, 47.76], [-6.59, -3.03, 46.53], [-5.2, -0.63, 45.21], [-6.58, -3.04, 43.07], [-5.2, -0.63, 41.75], [-4.7, -2.56, 40.52], [-7.09, -1.11, 40.5], [-6.58, -3.04, 39.26], [-5.2, -0.63, 37.95], [-6.58, -3.04, 35.8], [-5.19, -0.64, 34.47], [-6.71, 5.13, 33.23], [-7.08, -1.12, 33.24], [-6.6, -3.04, 31.98], [-5.25, -0.6, 30.75], [-7.6, 0.81, 50.36], [-6.21, 3.22, 49.0], [-5.71, 1.29, 47.78], [-8.1, 2.74, 47.76], [-7.6, 0.82, 46.53], [-6.2, 3.21, 45.21], [-7.59, 0.81, 43.07], [-6.21, 3.22, 41.75], [-5.7, 1.29, 40.52], [-8.09, 2.73, 40.5], [-7.59, 0.81, 39.26], [-6.2, 3.21, 37.95], [-7.59, 0.81, 35.8], [-6.23, 3.21, 34.49], [-5.71, 1.29, 33.28], [-8.11, 2.74, 33.23], [-7.6, 0.81, 32.02], [-6.17, 3.14, 30.65], [-10.36, -3.99, 50.36], [-8.98, -1.59, 49.0], [-8.48, -3.51, 47.78], [-10.86, -2.07, 47.76], [-10.36, -3.99, 46.53], [-8.97, -1.59, 45.21], [-10.35, -4.0, 43.07], [-8.97, -1.59, 41.75], [-8.47, -3.52, 40.52], [-10.86, -2.08, 40.5], [-10.35, -4.0, 39.26], [-8.97, -1.59, 37.95], [-10.35, -4.0, 35.8], [-8.95, -1.6, 34.5], [-8.47, -3.52, 33.24], [-10.85, -2.08, 33.26], [-10.37, -3.98, 32.0], [-8.98, -1.53, 30.72], [-11.37, -0.15, 50.36], [-9.99, 2.26, 49.0], [-9.48, 0.33, 47.78], [-11.87, 1.77, 47.76], [-11.37, -0.15, 46.53], [-9.98, 2.25, 45.21], [-11.36, -0.15, 43.07], [-9.98, 2.25, 41.75], [-9.47, 0.33, 40.52], [-11.86, 1.77, 40.5], [-11.36, -0.15, 39.26], [-9.98, 2.25, 37.95], [-11.36, -0.15, 35.8], [-9.99, 2.27, 34.49], [-9.48, 0.34, 33.29], [-11.87, 1.78, 33.24], [-11.33, -0.16, 32.08], [-10.0, 2.2, 30.6], [-14.13, -4.96, 50.36], [-12.75, -2.55, 49.0], [-12.25, -4.48, 47.78], [-14.63, -3.03, 47.76], [-14.13, -4.95, 46.53], [-12.74, -2.56, 45.21], [-14.13, -4.96, 43.07], [-12.74, -2.55, 41.75], [-12.24, -4.48, 40.52], [-14.63, -3.04, 40.5], [-14.12, -4.96, 39.26], [-12.74, -2.56, 37.95], [-14.13, -4.96, 35.8], [-12.74, -2.56, 34.5], [-12.24, -4.48, 33.25], [-14.63, -3.03, 33.24], [-14.16, -4.95, 32.01], [-12.7, -2.53, 30.72], [-15.14, -1.11, 50.36], [-11.75, -6.4, 49.0], [-13.25, -0.63, 47.78], [-13.63, -6.88, 47.76], [-15.14, -1.11, 46.53], [-11.74, -6.4, 45.21], [-15.13, -1.11, 43.07], [-11.74, -6.4, 41.75], [-13.24, -0.63, 40.52], [-13.62, -6.88, 40.5], [-15.13, -1.11, 39.26], [-11.74, -6.4, 37.95], [-15.13, -1.11, 35.8], [-11.75, -6.39, 34.48], [-13.26, -0.63, 33.27], [-13.63, -6.89, 33.22], [-15.12, -1.13, 32.01], [-11.74, -6.39, 30.62]], "largest_force_eV_per_A": 0.045}, "notes_on_the_results": {"warnings": ["RbHoS₂'s bare levels, and so the dipole, are those of its partly filled plane, and may be far from a real surface's. So may the line-up, where the crystals hardly bond.", "The comparison with measurements had no search of the whole zone, and took every spin–orbit shift from r²SCAN, so it doesn't test how the edges of BiOCl are found here."]}, "run_times": ["structure search with the learned potential PET-MAD and D3 (240 atoms): 514 s on 16 vCPUs (AMD EPYC).", "r²SCAN+rVV10 potentials and edges of a bulk crystal in our DFT code, 2 runs (4 to 6 atoms): 4 to 5 s each on 16 vCPUs (AMD EPYC).", "HSE06 band edges of a bulk crystal in our DFT code (4 atoms): 28 s on 16 vCPUs (Intel Xeon).", "HSE06 band edges of a bulk crystal in our DFT code (6 atoms): 6 s on 16 vCPUs (AMD EPYC).", "r²SCAN+rVV10 relaxation of a slab in our DFT code, 3 runs (96 to 240 atoms): 67 to 1,165 s each on 16 vCPUs (AMD EPYC).", "r²SCAN+rVV10 single point of a slab in our DFT code (240 atoms): 313 s on 60 vCPUs (Intel Xeon).", "r²SCAN+rVV10 single point of a slab in our DFT code, 2 runs (96 to 144 atoms): 72 to 101 s each on 16 vCPUs (AMD EPYC, Intel Xeon).", "HSE06 band edges of RbHoS₂, at listed points and over the zone, in our DFT code (4 atoms): 12 s on 16 vCPUs (Intel Xeon).", "HSE06 band edges of BiOCl, at listed points and over the zone, in our DFT code (6 atoms): 12 s on 16 vCPUs (AMD EPYC).", "HSE06 band edges of BiOCl over the zone, without and with spin–orbit coupling, each started from r²SCAN, in our DFT code (6 atoms): 32 s on 16 vCPUs (Intel Xeon)."]}